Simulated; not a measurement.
{"formula": "PdCm2O4", "space_group": "Cmce", "property": "altermagnetism and spin splitting", "method": {"name": "r²SCAN", "program": "dft", "known_error": "Its classing of a given order agreed with a second analysis for all 137 antiferromagnets in our tests, so it is as sure as the calculated order and structure."}, "notes": ["These values belong to the calculated collinear order, which may well not be the real one, and another order would have others.", "The values leave out spin–orbit coupling.", "The remaining notes are on the crystal's structure and ground state.", "Nearly all the compounds of Cm from which the hull is built are copies of like elements' compounds, so a missing competing phase is likelier than usual.", "Without a U, r²SCAN can turn an insulating oxide or halide with moments into a metal.", "r²SCAN can choose the wrong magnetic order in a metal."], "values": {"is_altermagnet": false, "largest_spin_moment_within_a_sphere_μB": 6.3, "best_other_order_less_best_altermagnet_meV_per_magnetic_atom": -9.2}, "structure": {"cell": {"a": 12.463, "b": 5.646, "c": 5.641}, "sites": [["Pd", "4a", 0, 0, 0], ["Cm", "8d", 0.3449, 0, 0], ["O", "8e", 0.25, 0.2391, 0.25], ["O", "8f", 0, 0.189, 0.689]], "relaxed_in": "r²SCAN", "starting_structure": "a guess, made by putting other elements into another crystal's structure, with its cell estimated from like compounds, by learned potentials and a fit to DFT's volumes"}, "ground_state": {"method": "r²SCAN", "program": "dft", "energy_above_hull_meV_per_atom": 11, "magnetic_order": "antiferromagnetic"}, "notes_on_the_results": {"notes": ["In the calculated order, spins are opposed in all of the Cm–Cm pairs at 3.68 Å and in all at 3.87 Å. The real crystal's pattern can be another.", "It isn't an altermagnet, since an inversion takes one spin's atoms to the other's, which makes the two spins' bands the same at every k-point. Of the orders that were searched, the best altermagnet lies 9.2 meV per Cm higher. That compares the best order of each sort on the structure and k-points of the search's rougher runs, and so leaves out what each gains by relaxing.", "The remaining notes are on the crystal's structure and ground state.", "Spin–orbit coupling takes the ground state's density of states at the Fermi level from 0.22 to 0.48 per eV per atom."]}}